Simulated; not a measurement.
{"material": "P6₃cm YInO₃(11-20) on P-3m1 ZrS₂(0001)", "family": "junctions of semiconductors and insulators", "design": {"substrate": "ZrS2", "film": "YInO3", "fit": 1}, "method": "One abrupt interface between two stoichiometric slabs in vacuum, at 0 K, with the film strained to the substrate. Indices are on the axes of each space group's standard setting. Each crystal was relaxed beforehand in r²SCAN+rVV10 in VASP. The learned potential PET-MAD ranked its faces and endings, and with D3 chose the arrangement, and but for magnetic metals and some other magnets set the film's thinning and inner displacements and each slab's far face, which DFT holds as they are. r²SCAN+rVV10 in our DFT code (PAW, 480 eV, dipole correction) relaxed up to 6 Å on each side of the interface, and the same atoms of each slab alone, for up to three pairs of endings. The values are those of the pair with the highest work of separation less the cost of its two cuts, which is the potential's less what the bare slabs gain in DFT. Band edges are those of the unstrained bulk crystals in HSE06, plus any spin–orbit shift from r²SCAN in VASP, lined up by the atoms' potentials in each slab's middle, and followed to the interface along any field there.", "check_against_measurements": {"summary": "The valence offsets were compared with published measurements on 103 pairs, whatever face was measured, and the conduction offsets on 40, many of them derived from measured gaps. They were 0.91 and 0.93 eV off (root mean square). Half of the valence offsets were within 0.38 eV, but 19 missed by over 1 eV, and the worst by 3.9 eV. Sorted afterwards, those with a face that is said to be made neutral by a partly filled plane, or with a warning of a field, did no better than predicting no change, and those with a gap of over 6 eV were about 1.2 eV off. The work and the dipole are unchecked. About a fifth of the library was added after this comparison: most of its magnets, ordered alloys and semimetals, every crystal of over 24 atoms, and those with Pr, Nd or a noble gas.", "properties": {"valence offset": {"bar": "missed, with a mean error in a change of 0.92 eV, against a bar of 0.35 and 1.76 for predicting no change", "least_change_taken_as_resolved": "0.95 eV"}, "conduction offset": {"bar": "missed, with a mean error in a change of 0.70 eV, against a bar of 0.35 and 1.42 for predicting no change", "least_change_taken_as_resolved": "0.95 eV"}}}, "warnings": ["Only those faces of YInO₃ that have small cells were tried, so it may have one of lower energy.", "Nothing tests how far the two crystals would react in time, or whether this interface could be grown. Other faces, endings or oxygen contents can give very different values."], "caution": "Some of these results are doubtful; see the notes after them.", "substrate": {"formula": "ZrS2", "space_group": "P-3m1", "lattice_lengths_A": [3.678, 3.678, 5.856], "face": "(0001)", "cells_in_the_ending": 1, "outer_planes_before_relaxing": "S, Zr at 1.4 Å, S at 2.9 Å", "on_the_relaxed_bare_face": "each element's outermost atom lies at a depth of 0.0 Å for S and 1.4 Å for Zr", "hse06_gap_eV": 1.67, "r2scan_rvv10_gap_without_spin_orbit_coupling_eV": 1.17, "spin_orbit_coupling_included": true, "bare_ionisation_energy_eV": 6.84, "bare_electron_affinity_eV": 5.17}, "film": {"formula": "YInO3", "space_group": "P6_3cm", "lattice_lengths_A": [6.275, 6.275, 12.263], "face": "(11-20)", "cells_in_the_ending": 1, "outer_planes_before_relaxing": "In₃O₅, O at 0.4 Å, Y₆O₆ at 1.2 Å, In₃O₅ at 2.2 Å", "on_the_relaxed_bare_face": "each element's outermost atom lies at a depth of 0.0 Å for O, 0.2 Å for In and 1.2 Å for Y", "note": "The lattice lengths are the unstrained crystal's, and the bare levels the strained film's.", "hse06_gap_eV": 3.57, "r2scan_rvv10_gap_without_spin_orbit_coupling_eV": 2.59, "spin_orbit_coupling_included": true, "bare_ionisation_energy_eV": 6.74, "bare_electron_affinity_eV": 3.17}, "fit": "1 cell of YInO₃(11-20) on 12 of ZrS₂(0001), with [1-100] along [1-210], in 140.6 Å² and 324 atoms; the film is strained by +3.9% and +1.5% in the plane and −2.4% along its normal", "values": {"valence_offset_eV": -0.25, "conduction_offset_eV": 1.65, "work_of_separation_J_per_m2": 0.58, "shortest_distance_across_A": 1.88, "interface_dipole_eV": -0.34, "alignment": "straddling (type I), with the lower conduction edge in ZrS₂ and the higher valence edge in ZrS₂"}, "standard_errors": {}, "definitions": {"valence_offset_eV": "The film's valence edge less the substrate's.", "conduction_offset_eV": "The film's conduction edge less the substrate's.", "work_of_separation_J_per_m2": "The energy to part the interface into two relaxed slabs, with the film still strained.", "shortest_distance_across_A": "The shortest distance between an atom of the substrate and one of the film.", "interface_dipole_eV": "How far joining raises the film's levels against the substrate's, from where a common vacuum level puts them."}, "search": ["the learned potential PET-MAD, with D3's dispersion, relaxed 32 placings, and has a work of separation of 0.51 J/m² for this one", "ZrS₂ ends, before relaxing and in one cell of its face, in S, Zr at 1.4 Å, S at 2.9 Å", "YInO₃ ends, before relaxing and in one cell of its face, in In₃O₅, O at 0.4 Å, Y₆O₆ at 1.2 Å, In₃O₅ at 2.2 Å"], "other_endings": [], "bonding": "shortest distance across 1.88 Å (O–Zr, the film's atom first); contacts within 1.17 times their covalent radii and 0.7 Å of both atoms' shortest: O–Zr 0.7 per nm² at 1.88 Å, In–S 2.1 per nm² at 2.50–2.63 Å, Y–S 2.1 per nm² at 3.22–3.35 Å", "structure": {"cell_A": [[-5.517, -9.555, 0.0], [11.034, -6.37, 0.0], [0.0, 0.0, 53.76]], "symbols": "S Zr S S Zr S S Zr S S Zr S S Zr S S Zr S S Zr S S Zr S S Zr S S Zr S S Zr S S Zr S S Zr S S Zr S S Zr S S Zr S S Zr S S Zr S S Zr S S Zr S S Zr S S Zr S S Zr S S Zr S S Zr S S Zr S S Zr S S Zr S S Zr S S Zr S S Zr S S Zr S S Zr S S Zr S S Zr S S Zr S S Zr S S Zr S S Zr S S Zr S S Zr S S Zr S S Zr S S Zr S S Zr S S Zr S S Zr S S Zr S O O O In In In O O O Y Y Y Y Y Y O O O O O O O O O In In In O O O O O O In In In O O O Y Y Y Y Y Y O O O O O O O O O In In In O O O O O O In In In O O O Y Y Y Y Y Y O O O O O O O O O In In In O O O O O O In In In O O O Y Y Y Y Y Y O O O O O O O O O In In In O O O O O O In In In O O O Y Y Y Y Y Y O O O O O O O O O In In In O O O O O O In In In O O O Y Y Y Y Y Y O O O O O O O O O In In In O O O", "substrate_atoms": 144, "positions_from_the_learned_potential_A": [[-0.0, -8.5, 6.82], [-1.84, -9.57, 8.26], [-1.84, -7.44, 9.69], [-0.0, -8.49, 12.61], [-1.84, -9.56, 14.05], [-1.84, -7.43, 15.49], [-0.0, -8.49, 18.47], [-1.84, -9.56, 19.91], [-1.84, -7.43, 21.35], [0.06, -8.53, 24.2], [-1.8, -9.57, 25.56], [-1.8, -7.44, 27.02], [-1.84, -5.32, 6.82], [-3.68, -6.38, 8.26], [7.36, -10.62, 9.69], [-1.84, -5.31, 12.61], [-3.68, -6.37, 14.05], [7.36, -10.62, 15.49], [-1.84, -5.31, 18.47], [-3.68, -6.37, 19.91], [7.36, -10.62, 21.35], [-1.87, -5.27, 24.27], [7.3, -12.7, 25.67], [7.36, -10.63, 27.2], [5.52, -11.69, 6.82], [3.67, -12.75, 8.26], [3.68, -10.62, 9.69], [5.52, -11.68, 12.61], [3.68, -12.74, 14.05], [3.68, -10.62, 15.49], [5.52, -11.68, 18.47], [3.68, -12.74, 19.91], [3.68, -10.62, 21.35], [5.46, -11.64, 24.33], [3.65, -12.72, 25.82], [3.65, -10.59, 27.27], [3.68, -8.5, 6.82], [1.84, -9.57, 8.26], [1.84, -7.44, 9.69], [3.68, -8.49, 12.61], [1.84, -9.56, 14.05], [1.84, -7.43, 15.49], [3.68, -8.49, 18.47], [1.84, -9.56, 19.91], [1.84, -7.43, 21.35], [3.7, -8.5, 24.33], [1.86, -9.56, 25.77], [1.79, -7.39, 27.13], [1.84, -5.32, 6.82], [-0.0, -6.38, 8.26], [-0.0, -4.25, 9.69], [1.84, -5.31, 12.61], [-0.0, -6.37, 14.05], [-0.0, -4.25, 15.49], [1.84, -5.31, 18.47], [-0.0, -6.37, 19.91], [-0.0, -4.25, 21.35], [1.9, -5.34, 24.19], [0.05, -6.39, 25.55], [0.07, -4.28, 27.02], [-0.0, -2.13, 6.82], [-1.84, -3.2, 8.26], [9.19, -7.44, 9.69], [-0.0, -2.12, 12.61], [-1.84, -3.19, 14.05], [9.19, -7.43, 15.49], [-0.0, -2.12, 18.47], [-1.84, -3.19, 19.91], [9.19, -7.43, 21.35], [-0.04, -2.1, 24.27], [9.15, -9.52, 25.73], [9.22, -7.42, 27.2], [7.35, -8.5, 6.82], [5.51, -9.57, 8.26], [5.52, -7.44, 9.69], [7.36, -8.49, 12.61], [5.52, -9.56, 14.05], [5.52, -7.43, 15.49], [7.36, -8.49, 18.47], [5.52, -9.56, 19.91], [5.52, -7.43, 21.35], [7.32, -8.46, 24.35], [5.49, -9.53, 25.82], [5.48, -7.41, 27.26], [5.52, -5.32, 6.82], [3.67, -6.38, 8.26], [3.68, -4.25, 9.69], [5.52, -5.31, 12.61], [3.68, -6.37, 14.05], [3.68, -4.25, 15.49], [5.52, -5.31, 18.47], [3.68, -6.37, 19.91], [3.68, -4.25, 21.35], [5.54, -5.31, 24.33], [3.7, -6.38, 25.75], [3.62, -4.21, 27.13], [3.68, -2.13, 6.82], [1.84, -3.2, 8.26], [1.84, -1.07, 9.69], [-1.84, -11.68, 12.61], [1.84, -3.19, 14.05], [1.84, -1.06, 15.49], [-1.84, -11.68, 18.47], [1.84, -3.19, 19.91], [1.84, -1.06, 21.35], [-1.77, -11.7, 24.2], [1.88, -3.2, 25.54], [-3.65, -10.63, 27.02], [-3.68, -8.5, 6.82], [-0.0, -0.01, 8.26], [5.52, -13.81, 9.69], [-3.68, -8.49, 12.61], [0.0, 0.0, 14.05], [5.52, -13.8, 15.49], [-3.68, -8.49, 18.47], [0.0, 0.0, 19.91], [5.52, -13.8, 21.35], [-3.71, -8.47, 24.25], [5.46, -15.89, 25.68], [5.53, -13.8, 27.18], [9.19, -5.32, 6.82], [7.35, -6.38, 8.26], [7.36, -4.25, 9.69], [3.68, -14.86, 12.61], [7.36, -6.37, 14.05], [7.36, -4.25, 15.49], [3.68, -14.86, 18.47], [7.36, -6.37, 19.91], [7.36, -4.25, 21.35], [3.62, -14.82, 24.34], [7.33, -6.35, 25.82], [1.81, -13.78, 27.27], [1.84, -11.69, 6.82], [5.51, -3.2, 8.26], [-0.0, -10.62, 9.69], [1.84, -11.68, 12.61], [5.52, -3.19, 14.05], [-0.0, -10.62, 15.49], [1.84, -11.68, 18.47], [5.52, -3.19, 19.91], [-0.0, -10.62, 21.35], [1.85, -11.68, 24.34], [0.02, -12.75, 25.77], [-0.06, -10.58, 27.15], [1.2, -11.3, 46.94], [6.39, -10.21, 46.79], [8.37, -6.79, 46.79], [2.97, -12.32, 46.7], [4.71, -9.08, 46.69], [6.55, -5.89, 46.69], [3.01, -7.95, 46.74], [4.72, -4.98, 46.74], [4.71, -13.33, 46.64], [8.02, -8.87, 45.68], [2.72, -5.81, 45.75], [10.36, -6.02, 45.72], [1.37, -9.31, 45.74], [6.73, -12.32, 45.73], [-0.43, -12.44, 45.74], [0.67, -4.62, 45.7], [5.95, -7.67, 45.71], [1.46, -0.85, 45.75], [3.51, -10.51, 45.71], [-2.21, -7.2, 45.75], [1.68, -13.69, 45.72], [-0.73, -10.18, 45.05], [-0.99, -1.81, 44.91], [-2.6, -4.6, 44.91], [1.07, -2.72, 44.94], [-0.78, -5.92, 44.94], [-2.66, -9.07, 44.95], [3.1, -3.62, 44.8], [1.02, -7.23, 44.8], [6.42, -14.32, 44.67], [3.74, -6.39, 43.89], [9.27, -5.55, 43.82], [5.77, -11.61, 43.82], [5.62, -7.48, 43.67], [2.0, -13.89, 43.69], [3.85, -10.7, 43.68], [0.21, -12.65, 43.64], [1.87, -9.76, 43.64], [7.46, -8.55, 43.54], [5.44, -13.76, 42.75], [-0.15, -10.52, 42.76], [7.71, -10.81, 42.74], [3.94, -4.37, 42.76], [9.55, -7.64, 42.74], [2.08, -7.58, 42.76], [-2.29, -9.28, 42.78], [3.28, -12.5, 42.78], [-1.06, -5.75, 42.77], [6.24, -5.71, 42.78], [0.78, -2.56, 42.77], [4.4, -8.9, 42.78], [1.98, -5.37, 41.92], [-3.66, -6.55, 41.83], [-5.35, -9.49, 41.83], [-1.7, -7.5, 41.74], [-3.54, -10.68, 41.74], [0.13, -4.31, 41.74], [0.22, -8.43, 41.67], [3.75, -2.31, 41.67], [-1.75, -3.24, 41.6], [1.01, -11.2, 40.86], [6.51, -10.27, 40.79], [8.5, -6.84, 40.79], [2.89, -12.28, 40.72], [4.73, -9.09, 40.72], [6.57, -5.91, 40.73], [2.92, -7.9, 40.63], [4.62, -4.96, 40.63], [4.74, -13.33, 40.55], [8.18, -8.96, 39.7], [2.66, -5.77, 39.7], [10.4, -6.01, 39.69], [1.21, -9.19, 39.71], [6.73, -12.38, 39.69], [4.89, -2.82, 39.71], [0.48, -4.5, 39.66], [6.0, -7.69, 39.74], [-3.84, -10.52, 39.66], [3.51, -10.52, 39.74], [-2.0, -7.33, 39.66], [1.67, -13.7, 39.74], [-0.77, -10.15, 38.85], [-0.9, -1.77, 38.77], [-2.6, -4.71, 38.77], [1.06, -2.72, 38.68], [-0.79, -5.9, 38.68], [-2.63, -9.09, 38.68], [2.98, -3.65, 38.61], [0.99, -7.09, 38.61], [-4.51, -8.02, 38.54], [3.77, -6.43, 37.8], [9.27, -5.49, 37.73], [5.74, -11.62, 37.73], [5.65, -7.5, 37.66], [1.97, -13.87, 37.66], [3.81, -10.68, 37.66], [0.16, -12.68, 37.57], [1.86, -9.74, 37.57], [7.5, -8.55, 37.49], [5.42, -13.74, 36.64], [-0.1, -10.55, 36.64], [7.65, -10.79, 36.63], [3.97, -4.42, 36.65], [9.48, -7.6, 36.63], [2.13, -7.6, 36.65], [-2.28, -9.28, 36.6], [3.24, -12.47, 36.68], [-1.09, -5.74, 36.6], [6.27, -5.74, 36.68], [0.75, -2.55, 36.6], [4.43, -8.93, 36.68], [1.98, -5.37, 35.79], [-3.66, -6.55, 35.71], [-5.35, -9.49, 35.71], [-1.7, -7.5, 35.62], [-3.54, -10.68, 35.62], [0.13, -4.31, 35.62], [0.22, -8.43, 35.55], [3.75, -2.31, 35.55], [-1.75, -3.24, 35.48], [1.01, -11.2, 34.74], [6.51, -10.27, 34.67], [8.5, -6.84, 34.67], [2.89, -12.28, 34.6], [4.73, -9.09, 34.6], [6.57, -5.91, 34.6], [2.94, -7.9, 34.56], [4.64, -4.94, 34.56], [4.73, -13.34, 34.47], [8.12, -8.92, 33.56], [2.69, -5.79, 33.58], [10.36, -6.0, 33.57], [1.28, -9.23, 33.58], [6.7, -12.33, 33.56], [-0.55, -12.41, 33.58], [0.51, -4.53, 33.57], [5.98, -7.69, 33.58], [-3.86, -10.5, 33.57], [3.53, -10.52, 33.59], [-2.02, -7.31, 33.57], [1.69, -13.71, 33.59], [-0.8, -10.14, 32.79], [-0.88, -1.79, 32.71], [-2.55, -4.7, 32.71], [1.1, -2.74, 32.64], [-0.74, -5.94, 32.64], [-2.66, -9.07, 32.64], [3.03, -3.67, 32.55], [1.03, -7.14, 32.55], [-4.54, -7.98, 32.49], [3.72, -6.38, 31.73], [9.25, -5.62, 31.6], [5.82, -11.56, 31.6], [5.62, -7.48, 31.37], [1.98, -13.88, 31.38], [3.82, -10.69, 31.38], [0.19, -12.58, 31.45], [1.8, -9.79, 31.45], [7.51, -8.57, 31.33], [5.48, -13.77, 30.59], [-0.23, -10.47, 30.64], [7.82, -10.85, 30.59], [3.99, -4.37, 30.6], [9.64, -7.71, 30.59], [2.12, -7.62, 30.6], [-2.32, -9.27, 30.6], [3.43, -12.59, 30.6], [-1.07, -5.73, 30.61], [6.08, -5.61, 30.54], [0.76, -2.56, 30.61], [4.23, -8.81, 30.55], [1.99, -5.38, 29.84], [-3.58, -6.58, 29.76], [-5.28, -9.52, 29.76], [-1.72, -7.48, 29.66], [-3.56, -10.67, 29.66], [0.23, -4.36, 29.66], [0.14, -8.38, 29.7], [3.66, -2.29, 29.7], [-1.6, -3.31, 29.55]], "relaxed_positions_A": [[-0.0, -8.5, 6.82], [-1.84, -9.57, 8.26], [-1.84, -7.44, 9.69], [0.0, -8.49, 12.61], [-1.84, -9.56, 14.05], [-1.84, -7.43, 15.49], [0.0, -8.49, 18.47], [-1.84, -9.56, 19.91], [-1.84, -7.43, 21.35], [-0.02, -8.49, 24.18], [-1.86, -9.54, 25.57], [-1.86, -7.44, 27.05], [-1.84, -5.32, 6.82], [-3.68, -6.38, 8.26], [7.36, -10.62, 9.69], [-1.84, -5.31, 12.61], [-3.68, -6.37, 14.05], [7.36, -10.62, 15.49], [-1.84, -5.31, 18.47], [-3.68, -6.37, 19.91], [7.36, -10.62, 21.35], [-1.94, -5.05, 24.59], [7.26, -12.65, 25.71], [6.92, -10.8, 27.48], [5.52, -11.69, 6.82], [3.67, -12.75, 8.26], [3.68, -10.62, 9.69], [5.52, -11.68, 12.61], [3.68, -12.74, 14.05], [3.68, -10.62, 15.49], [5.52, -11.68, 18.47], [3.68, -12.74, 19.91], [3.68, -10.62, 21.35], [5.4, -11.58, 24.38], [3.6, -12.69, 25.87], [3.51, -10.56, 27.29], [3.68, -8.5, 6.82], [1.84, -9.57, 8.26], [1.84, -7.44, 9.69], [3.68, -8.49, 12.61], [1.84, -9.56, 14.05], [1.84, -7.43, 15.49], [3.68, -8.49, 18.47], [1.84, -9.56, 19.91], [1.84, -7.43, 21.35], [3.66, -8.46, 24.35], [1.81, -9.53, 25.75], [1.71, -7.39, 27.12], [1.84, -5.32, 6.82], [-0.0, -6.38, 8.26], [-0.0, -4.25, 9.69], [1.84, -5.31, 12.61], [0.0, -6.37, 14.05], [0.0, -4.25, 15.49], [1.84, -5.31, 18.47], [0.0, -6.37, 19.91], [0.0, -4.25, 21.35], [1.83, -5.3, 24.21], [-0.07, -6.36, 25.52], [0.2, -4.36, 27.17], [-0.0, -2.13, 6.82], [-1.84, -3.2, 8.26], [9.19, -7.44, 9.69], [0.0, -2.12, 12.61], [-1.84, -3.19, 14.05], [9.19, -7.43, 15.49], [0.0, -2.12, 18.47], [-1.84, -3.19, 19.91], [9.19, -7.43, 21.35], [-0.27, -2.15, 24.59], [9.03, -9.46, 27.03], [9.14, -6.95, 27.48], [7.35, -8.5, 6.82], [5.51, -9.57, 8.26], [5.52, -7.44, 9.69], [7.36, -8.49, 12.61], [5.52, -9.56, 14.05], [5.52, -7.43, 15.49], [7.36, -8.49, 18.47], [5.52, -9.56, 19.91], [5.52, -7.43, 21.35], [7.43, -8.53, 24.76], [5.44, -9.48, 25.88], [5.37, -7.34, 27.33], [5.52, -5.32, 6.82], [3.67, -6.38, 8.26], [3.68, -4.25, 9.69], [5.52, -5.31, 12.61], [3.68, -6.37, 14.05], [3.68, -4.25, 15.49], [5.52, -5.31, 18.47], [3.68, -6.37, 19.91], [3.68, -4.25, 21.35], [5.49, -5.3, 24.35], [3.61, -6.33, 25.8], [3.59, -4.15, 27.12], [3.68, -2.13, 6.82], [1.84, -3.2, 8.26], [1.84, -1.07, 9.69], [-1.84, -11.68, 12.61], [1.84, -3.19, 14.05], [1.84, -1.06, 15.49], [-1.84, -11.68, 18.47], [1.84, -3.19, 19.91], [1.84, -1.06, 21.35], [-1.85, -11.65, 24.18], [1.8, -3.12, 25.52], [-3.68, -10.59, 27.05], [-3.68, -8.5, 6.82], [-0.0, -0.01, 8.26], [5.52, -13.81, 9.69], [-3.68, -8.49, 12.61], [0.0, 0.0, 14.05], [5.52, -13.8, 15.49], [-3.68, -8.49, 18.47], [0.0, 0.0, 19.91], [5.52, -13.8, 21.35], [-3.79, -8.42, 24.3], [5.4, -15.88, 25.71], [5.46, -13.77, 27.23], [9.19, -5.32, 6.82], [7.35, -6.38, 8.26], [7.36, -4.25, 9.69], [3.68, -14.86, 12.61], [7.36, -6.37, 14.05], [7.36, -4.25, 15.49], [3.68, -14.86, 18.47], [7.36, -6.37, 19.91], [7.36, -4.25, 21.35], [3.54, -14.8, 24.38], [7.26, -6.34, 25.88], [1.71, -13.67, 27.29], [1.84, -11.69, 6.82], [5.51, -3.2, 8.26], [-0.0, -10.62, 9.69], [1.84, -11.68, 12.61], [5.52, -3.19, 14.05], [0.0, -10.62, 15.49], [1.84, -11.68, 18.47], [5.52, -3.19, 19.91], [0.0, -10.62, 21.35], [1.81, -11.66, 24.32], [-0.03, -12.72, 25.74], [-0.12, -10.54, 27.14], [1.25, -11.33, 46.91], [6.45, -10.24, 46.75], [8.43, -6.82, 46.75], [3.02, -12.35, 46.67], [4.76, -9.11, 46.66], [6.6, -5.92, 46.66], [3.06, -7.98, 46.71], [4.77, -5.01, 46.71], [4.77, -13.36, 46.61], [8.08, -8.9, 45.65], [2.77, -5.84, 45.72], [10.42, -6.06, 45.69], [1.43, -9.35, 45.7], [6.78, -12.35, 45.69], [-0.38, -12.47, 45.71], [0.73, -4.66, 45.67], [6.0, -7.7, 45.68], [1.52, -0.88, 45.71], [3.56, -10.55, 45.68], [-2.15, -7.23, 45.72], [1.73, -13.72, 45.69], [-0.67, -10.22, 45.01], [-0.94, -1.84, 44.88], [-2.55, -4.63, 44.88], [1.12, -2.76, 44.91], [-0.72, -5.95, 44.91], [-2.61, -9.1, 44.92], [3.16, -3.66, 44.77], [1.08, -7.26, 44.77], [6.47, -14.35, 44.63], [3.79, -6.42, 43.86], [9.33, -5.59, 43.79], [5.83, -11.64, 43.78], [5.67, -7.51, 43.64], [2.06, -13.93, 43.66], [3.9, -10.73, 43.65], [0.26, -12.68, 43.61], [1.93, -9.79, 43.6], [7.52, -8.58, 43.51], [5.5, -13.79, 42.72], [-0.1, -10.55, 42.73], [7.77, -10.84, 42.71], [3.99, -4.4, 42.73], [9.6, -7.67, 42.71], [2.14, -7.61, 42.73], [-2.24, -9.31, 42.75], [3.33, -12.53, 42.75], [-1.01, -5.78, 42.74], [6.3, -5.74, 42.75], [0.83, -2.59, 42.74], [4.45, -8.94, 42.74], [2.04, -5.4, 41.88], [-3.6, -6.58, 41.8], [-5.3, -9.52, 41.8], [-1.65, -7.53, 41.71], [-3.49, -10.71, 41.71], [0.18, -4.34, 41.71], [0.28, -8.46, 41.64], [3.81, -2.34, 41.64], [-1.69, -3.27, 41.56], [1.06, -11.24, 40.83], [6.57, -10.3, 40.76], [8.55, -6.87, 40.76], [2.94, -12.31, 40.69], [4.79, -9.12, 40.69], [6.63, -5.94, 40.69], [2.98, -7.93, 40.6], [4.67, -4.99, 40.6], [4.8, -13.36, 40.51], [8.23, -8.99, 39.67], [2.72, -5.81, 39.67], [10.46, -6.04, 39.66], [1.26, -9.23, 39.67], [6.78, -12.41, 39.66], [4.94, -2.86, 39.68], [0.54, -4.54, 39.63], [6.05, -7.72, 39.71], [-3.79, -10.55, 39.63], [3.57, -10.55, 39.71], [-1.95, -7.36, 39.63], [1.73, -13.74, 39.71], [-0.72, -10.18, 38.82], [-0.84, -1.8, 38.74], [-2.54, -4.75, 38.74], [1.11, -2.75, 38.64], [-0.73, -5.94, 38.65], [-2.58, -9.12, 38.65], [3.03, -3.69, 38.58], [1.05, -7.12, 38.58], [-4.45, -8.05, 38.5], [3.82, -6.46, 37.77], [9.32, -5.53, 37.7], [5.79, -11.65, 37.7], [5.7, -7.53, 37.63], [2.03, -13.9, 37.63], [3.87, -10.72, 37.63], [0.22, -12.71, 37.53], [1.92, -9.77, 37.54], [7.56, -8.59, 37.45], [5.47, -13.77, 36.61], [-0.04, -10.58, 36.6], [7.7, -10.82, 36.6], [4.02, -4.45, 36.61], [9.54, -7.64, 36.6], [2.18, -7.63, 36.61], [-2.22, -9.31, 36.57], [3.29, -12.5, 36.65], [-1.03, -5.77, 36.57], [6.33, -5.77, 36.65], [0.81, -2.58, 36.57], [4.49, -8.96, 36.65], [2.04, -5.4, 35.76], [-3.6, -6.58, 35.68], [-5.3, -9.52, 35.68], [-1.65, -7.53, 35.58], [-3.49, -10.71, 35.59], [0.18, -4.34, 35.59], [0.28, -8.46, 35.51], [3.81, -2.34, 35.52], [-1.69, -3.27, 35.44], [1.06, -11.24, 34.71], [6.57, -10.3, 34.64], [8.55, -6.87, 34.64], [2.94, -12.31, 34.57], [4.79, -9.12, 34.57], [6.63, -5.94, 34.57], [2.98, -7.94, 34.5], [4.69, -4.97, 34.5], [4.79, -13.37, 34.41], [8.19, -8.96, 33.56], [2.73, -5.82, 33.58], [10.42, -6.02, 33.57], [1.31, -9.26, 33.58], [6.75, -12.37, 33.57], [-0.52, -12.42, 33.58], [0.54, -4.55, 33.52], [6.08, -7.74, 33.55], [-3.83, -10.55, 33.51], [3.59, -10.56, 33.56], [-1.96, -7.32, 33.51], [1.75, -13.75, 33.56], [-0.76, -10.16, 32.78], [-0.83, -1.82, 32.64], [-2.51, -4.72, 32.64], [1.12, -2.77, 32.56], [-0.71, -5.93, 32.56], [-2.62, -9.09, 32.61], [3.04, -3.71, 32.49], [1.06, -7.14, 32.49], [-4.5, -8.01, 32.47], [3.83, -6.45, 31.79], [9.3, -5.67, 31.56], [5.89, -11.57, 31.56], [5.7, -7.52, 31.39], [2.04, -13.89, 31.39], [3.87, -10.74, 31.39], [0.26, -12.59, 31.44], [1.85, -9.85, 31.44], [7.61, -8.63, 31.27], [5.54, -13.81, 30.58], [-0.19, -10.5, 30.64], [7.75, -10.86, 30.58], [4.14, -4.46, 30.63], [9.62, -7.64, 30.58], [2.26, -7.71, 30.63], [-2.26, -9.3, 30.57], [3.51, -12.64, 30.61], [-1.0, -5.54, 30.47], [6.17, -5.66, 30.56], [0.63, -2.72, 30.47], [4.32, -8.87, 30.57], [2.34, -5.59, 29.75], [-3.49, -6.61, 29.84], [-5.21, -9.58, 29.84], [-1.64, -7.48, 29.68], [-3.53, -10.75, 29.68], [0.63, -4.6, 29.63], [0.21, -8.34, 29.76], [3.66, -2.37, 29.75], [-1.91, -3.14, 28.91]], "largest_force_eV_per_A": 0.041}, "notes_on_the_results": {"warnings": ["The joined cell has rearranged, moving an atom of Zr in ZrS₂ by 1.3 Å, and another search could end elsewhere."]}, "run_times": ["structure search with the learned potential PET-MAD and D3 (324 atoms): 554 s on 16 vCPUs (Intel Xeon).", "r²SCAN+rVV10 potentials and edges of a bulk crystal in our DFT code, 2 runs (3 to 30 atoms): 11 to 14 s each on 16 vCPUs (Intel Xeon).", "HSE06 band edges of a bulk crystal in our DFT code (3 atoms): 8 s on 16 vCPUs (AMD EPYC).", "HSE06 band edges of a bulk crystal in our DFT code (30 atoms): 16 s on 60 vCPUs (AMD EPYC).", "r²SCAN+rVV10 relaxation of a slab in our DFT code, 3 runs (144 to 324 atoms): 60 to 3,121 s each on 16 vCPUs (AMD EPYC).", "r²SCAN+rVV10 single point of a slab in our DFT code, 3 runs (144 to 324 atoms): 63 to 576 s each on 16 vCPUs (AMD EPYC, Intel Xeon)."]}